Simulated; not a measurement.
{"property": "local vibrational modes of a defect", "host": "zinc-blende CdTe", "formula": "CdTe", "defect": "F on a site of Te paired with a vacancy of Cd", "symbol": "F_Te–v_Cd", "charge": "+1", "space_group_of_the_host": "F-43m", "series": ["Local modes of F on a site of Te paired with another defect, in zinc-blende CdTe", "Local modes of F_Te–v_Cd in zinc-blende CdTe, by charge", "Local modes of F_Te–v_Cd(+1) across hosts"], "method": "Every value is calculated by DFT, and not measured, in the plane-wave PAW program VASP 6.6.1, and is in the meta-GGA r²SCAN unless it's under another method's name. The cell has 64 sites, on the lattice of r²SCAN in our DFT code, with a shifted 2×2×2 k-mesh, a cutoff of 500 eV and the PAW files Cd_GW, F_GW_new and Te_GW. Its charge has a uniform background, and its forces no correction for that. Each run began with a rough one in PBEsol, from neutral atoms, whose mismatch in charge can set off a BRMIX warning there. The form and spin that it starts from were the lowest at this charge in HSE06, in a search of many sites, shapes and spins in our DFT code, on an earlier build, in which this charge is stable for some Fermi levels. That leaves out states whose carrier spreads into the host's bands. Such a search misses a lower form in about 4% of cases. r²SCAN relaxed that start, and moved the light atom (F#1) by ±0.02 Å along three axes. The other force constants began as the perfect supercell's in r²SCAN, with guessed springs for new bonds. Those that a local mode needs were then calculated, by further moves along it, until at least 95% of it lay along calculated moves. That analysis is by our own code. To compare methods, r²SCAN, the screened hybrid HSE06 and the GGAs PBEsol and RPBE were each set to relax the defect in a cell of 64 sites with one k-point, and to move it there along the highest of those modes, up to three (only the highest of a degenerate set), allowing for a small change in their shape. All keep that one lattice. Each method's own would change its values. There is no dispersion term, spin–orbit coupling, temperature or zero-point expansion of the lattice.", "lab_check": "For modes of heavier atoms, r²SCAN passed a check against 45 measured lines in semiconductors, with none in an oxide. It found no mode for one. Its harmonic values of the rest were 2.0% off on average and 9% at worst, and its changes between defects in one host were 8% off, with the right sign in 269 of the 270 that were over 3%. HSE06 was about 2% off, and PBEsol and RPBE 3 to 4% too low. Over both H and heavier atoms, 45 isotope shifts were 4.6% off. Most of the measured lines were read in abstracts, reviews and tables, and no mode in a gap of the host's bands was among them.", "known_error": "No larger cell was tried in this host. In silicon, a cell of this size with this k-mesh mostly gave wavenumbers up to 3% lower than one of 216 sites, and another structure for H beside Pt or Ag. Harder PAW files at 950 eV changed 115 defects' modes by 0.5% on average and 7% at most. Moving every atom changed three defects' by at most 0.2%. A mode near a band's edge can count as local in one cell and not in another, and one can be missed if it's weakly localised, above all in a gap, or if it lies mostly on a displaced neighbour. Under 1,000 cm⁻¹ HSE06's values, which come from its forces, are now and then rough. ", "definitions": "A local mode here lies outside the perfect crystal's phonon bands (over 1% above their top, or in a gap and 2.5% clear of them), and has at least 30% of its kinetic energy on the light atoms and their neighbours. The defect's other atoms may have modes of their own, which are given apart, and only where they were calculated and lie over 2% above the bands. The point group is that of the atoms within about 3 Å of the defect, to 0.05 Å. Modes that it makes degenerate are given as one, at their mean, since the cell's shape and its k-points can split them, and can lower the point group too. Wavenumbers are harmonic unless they're called anharmonic, and are for each element's commonest isotope. Whether a mode shows in infrared absorption or Raman scattering isn't calculated. A light atom's force constants and own wavenumbers are with every other atom held, along its three principal axes, and aren't lines of a spectrum. Its quartiles are those of the wavenumbers among which its kinetic energy along that axis is shared once all atoms move. Inside the host's bands these are rough, since they rest mostly on the perfect crystal's force constants, and are no sharp lines. A small v is a vacancy.", "notes": ["In the search r²SCAN preferred a somewhat different structure, so in r²SCAN this one may be metastable."], "structure_in_r²SCAN": {"shape": "One F lies between the sites, with 2 Cd at 2.19 Å. A 4-fold site of Cd is empty, 3.55 Å from the F. A 4-fold site of Te is empty, 1.02 Å from the F. The two empty sites are 2.84 Å apart. Of the host's other atoms, these have drawn together: Te–Te from 4.64 to 2.81 Å. Of the host's other atoms, these have drawn apart: Te–Cd from 2.84 to 4.16 Å and Cd–Te from 2.84 to 4.16 Å.", "point_group": "Cs", "atoms_Å": {"F#1": "0.000 0.000 0.000", "Cd#2": "-0.741 -1.506 -1.409", "Cd#3": "-0.740 1.409 1.507", "Te#4": "4.316 -2.649 0.662", "Te#5": "4.315 -0.662 2.650", "Cd#6": "2.999 1.980 -1.979"}, "largest_force_left_eV/Å": 0.008}, "electrons_in_r²SCAN": {"net_spin_μB": 0, "least_gap_within_one_spin_at_the_k_point_eV": 1.37, "energies_of_other_net_spins_above_it_unrelaxed_with_64_sites_and_one_k_point_eV": {"2 μB": 1.51}}, "top_of_the_host's_phonon_bands_in_r²SCAN": "158 cm⁻¹, from the force constants of a perfect cell of 216 sites. Those lack the long-range field of the longest longitudinal optical waves, which may lie higher, or in a gap. Without that field a gap among the optical bands can also close, and a mode in it then isn't listed.", "local_modes": [{"r²SCAN_wavenumber_cm⁻¹": 362, "degeneracy": 1, "lies": "129% above the host's phonon bands", "motion": "F#1 moves to and fro between Cd#3 and Cd#2, lengthening one distance as it shortens the other: an asymmetric stretch.", "shares_of_its_kinetic_energy": {"F#1": 0.94, "Cd#3": 0.03, "Cd#2": 0.03}, "moves_for_a_longest_of_1": {"F#1": "0.00 -0.71 -0.71", "Cd#2": "0.02 0.05 0.05", "Cd#3": "-0.02 0.05 0.05"}, "changes_of_bonds_with_those_moves": {"F#1–Cd#3": 1.02, "F#1–Cd#2": -1.01}, "direction_of_F#1's_move": "0° from a ⟨110⟩ direction", "by_method_with_64_sites_and_one_k_point_cm⁻¹": {"r²SCAN": 363, "HSE06": 348, "PBEsol": 343, "RPBE": 298}, "methods'_range_as_%_of_their_mean": 19.2}, {"r²SCAN_wavenumber_cm⁻¹": 211, "degeneracy": 1, "lies": "34% above the host's phonon bands", "shares_of_its_kinetic_energy": {"F#1": 0.66, "Cd#2": 0.17, "Cd#3": 0.17}, "moves_for_a_longest_of_1": {"F#1": "1.00 0.03 -0.02", "Cd#2": "-0.08 -0.14 -0.12", "Cd#3": "-0.08 0.12 0.14"}, "changes_of_bonds_with_those_moves": {"F#1–Cd#3": 0.54, "F#1–Cd#2": 0.54}, "direction_of_F#1's_move": "2° from a ⟨100⟩ direction", "by_method_with_64_sites_and_one_k_point_cm⁻¹": {"r²SCAN": 212, "HSE06": 203, "PBEsol": 194, "RPBE": 208}, "methods'_range_as_%_of_their_mean": 8.8}], "modes_above_the_bands_on_the_defect's_other_atoms": [{"r²SCAN_wavenumber_cm⁻¹": 163, "atom_with_the_largest_share": "Te (44%), 5.1 Å from the nearest light atom, with Te at 2.81 Å, Cd at 2.86 Å and Cd at 2.90 Å"}], "light_atoms_in_r²SCAN": [{"atom": "F#1", "neighbours_Å": {"Cd#3": 2.192, "Cd#2": 2.192}, "angle_between_them_°": 140, "principal_axes": [{"axis": "0.00 0.71 0.71", "force_constant_eV/Å²": 8.57, "own_wavenumber_cm⁻¹": 350, "quartiles_cm⁻¹": [360, 360, 360]}, {"axis": "1.00 0.01 -0.01", "force_constant_eV/Å²": 2.24, "own_wavenumber_cm⁻¹": 179, "quartiles_cm⁻¹": [100, 210, 210]}, {"axis": "-0.01 0.71 -0.71", "force_constant_eV/Å²": 0.81, "own_wavenumber_cm⁻¹": 108, "quartiles_cm⁻¹": [100, 110, 110]}]}], "bonds_by_method_with_64_sites_and_one_k_point_Å": {"mean from F#1 to Cd#3 and Cd#2": {"r²SCAN": 2.191, "HSE06": 2.196, "PBEsol": 2.196, "RPBE": 2.253}}, "host_crystal": {"primitive_cell_Å": ["3.2787 -3.2787 0.0000", "-3.2787 0.0000 -3.2787", "3.2787 3.2787 0.0000"], "supercell_matrices": {"64 sites": [[-2, -4, -2], [-2, 0, 2], [-2, 0, -2]]}}, "run_times": ["r²SCAN relaxation, force constants and local modes, in VASP, in the small cell, on a 2×2×2 k-mesh (63 atoms): 6,322 s on 32 vCPUs (Intel Xeon).", "r²SCAN relaxation and displacements, in VASP, in the small cell (63 atoms): 1,002 s on 32 vCPUs (AMD EPYC).", "HSE06 relaxation and displacements, in VASP, in the small cell (63 atoms): 3,779 s on 32 vCPUs (AMD EPYC).", "PBEsol relaxation and displacements, in VASP, in the small cell (63 atoms): 306 s on 32 vCPUs (AMD EPYC).", "RPBE relaxation and displacements, in VASP, in the small cell (63 atoms): 724 s on 32 vCPUs (AMD EPYC).", "r²SCAN single point at another spin, in VASP, in the small cell (63 atoms): 235 s on 32 vCPUs (AMD EPYC)."]}